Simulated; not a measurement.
{"formula": "Fr2KInSb2", "space_group": "Ibam", "property": "relaxed structure and formation energy", "method": {"name": "r²SCAN+rVV10", "program": "dft", "known_error": "On compounds with a large volume per atom in our tests, it missed measured formation enthalpies by 0.06 eV per atom and volumes by 1.7% on average."}, "notes": ["A learned potential took the relaxation's first steps, and DFT finished it. No distortion of lower symmetry was looked for, except any that an order of spins or orbitals brings, so the crystal may be unstable against one.", "The values with spin–orbit coupling rest on a further run, with no atom moved. All the others leave it out.", "The hull is built from a list of measured and predicted phases of these elements, in the same method. Most of those were relaxed by a learned potential and then loosely by DFT, which in a few left the potential's cell as it was.", "Our list of phases has no other structure of this formula, so none was compared.", "Nearly all the compounds of Fr from which the hull is built are copies of like elements' compounds, so a missing competing phase is likelier than usual.", "Francium has no stable isotope, so this crystal is radioactive.", "Without spin–orbit coupling, a narrow gap in r²SCAN+rVV10 of a compound of Sb, Te, Hg or Tl can be too wide as well as too narrow.", "With spin–orbit coupling a gap in r²SCAN+rVV10 is usually too narrow, so it needn't be nearer the real one than the gap without."], "structure": {"cell": {"a": 7.941, "b": 17.101, "c": 7.589}, "sites": [["Fr", "8j", 0.2594, 0.3276, 0], ["K", "4a", 0, 0, 0.25], ["In", "4b", 0.5, 0, 0.25], ["Sb", "8j", 0.1958, 0.5937, 0]], "relaxed_in": "r²SCAN+rVV10", "before_relaxation": {"source": "a guess, made by putting other elements into another crystal's structure, with its cell estimated from like compounds, by learned potentials and a fit to DFT's volumes", "space_group": "Ibam", "cell": {"a": 8.259, "b": 16.977, "c": 7.738}, "sites": [["Fr", "8j", 0.2424, 0.3291, 0], ["K", "4a", 0, 0, 0.25], ["In", "4b", 0.5, 0, 0.25], ["Sb", "8j", 0.1957, 0.5922, 0]]}}, "values": {"formation_energy_eV_per_atom": -0.599, "energy_above_hull_meV_per_atom": 0, "band_gap_eV": 0.96, "gap_is_direct": false, "least_direct_gap_eV": 1.07, "density_g_per_cm3": 5.44, "volume_Å3_per_atom": 42.94, "magnetic_order": "none", "formation_energy_with_spin_orbit_eV_per_atom": -0.605, "band_gap_with_spin_orbit_eV": 0.83, "least_direct_gap_with_spin_orbit_eV": 0.92, "dimensions_of_bonding": 3, "is_polar": false, "nearest_neighbours_Å": {"In–Sb": 2.93, "K–Sb": 3.46, "Fr–Sb": 3.86}, "neighbours": {"Fr": "6 Sb at 3.86 to 4.58 Å, 2 K at 3.99 Å, 2 In at 4.07 Å and 4 Fr (2 at 4.63 and 2 at 4.78 Å)", "K": "4 Sb at 3.46 Å, 2 K at 3.79 Å, 2 In at 3.97 Å and 4 Fr at 3.99 Å", "In": "4 Sb at 2.93 Å, 2 In at 3.79 Å, 2 K at 3.97 Å and 4 Fr at 4.07 Å", "Sb": "2 In at 2.93 Å (81° apart), 2 K at 3.46 Å, 6 Fr at 3.86 to 4.58 Å and 1 Sb at 4.47 Å"}, "lowest_mixture_of_other_formulas": [{"formula": "Fr3InSb2", "space_group": "Ibam", "share_of_atoms": 0.667, "formation_energy_eV_per_atom": -0.546, "structure_is_by_analogy": true}, {"formula": "K3InSb2", "space_group": "Ibam", "share_of_atoms": 0.333, "formation_energy_eV_per_atom": -0.564, "structure_is_by_analogy": true}], "energy_above_that_mixture_meV_per_atom": -47}, "notes_on_the_results": {"notes": ["The formation energy is relative to bcc Fr (a calculated form, as the solid has never been made), bcc K, fcc In and rhombohedral Sb.", "The relaxed crystal is itself among the listed phases, one built by analogy with a form of Cs₂KInSb₂.", "No moments survive from a start with parallel spins.", "The band gap is indirect, from a point near k = (0, 0.67, 0) to Γ. At their nearest, the two edges' k-points lie 0.24 Å⁻¹ apart. The least direct gap lies at Γ. Here k is in the reciprocal axes of the conventional cell."]}, "run_times": {"relaxation_and_ground_state": ["The learned potential PET-MAD, first guess at the structure, which DFT may not use (12 atoms): 12 s on 4 vCPUs (AMD EPYC).", "r²SCAN+rVV10 single point, 2 runs (12 atoms): 63 s (32 k-points) and 2.0 min (16 k-points, spin-polarised) on 4 vCPUs (Intel Xeon).", "r²SCAN+rVV10 relaxation, 2 runs (12 atoms): 45 s (75 k-points, 2 steps) and 3.9 min (32 k-points, 8 steps) on 16 vCPUs (Intel Xeon).", "r²SCAN+rVV10 single point with band energies, 2 runs (12 atoms, 48 k-points): 38 s (bands at 63 k-points) and 41 s (bands at 18 k-points) on 16 vCPUs (Intel Xeon).", "r²SCAN+rVV10+SOC single point with band energies, 2 runs (12 atoms, 32 k-points): 3.3 min (bands at 11 k-points) and 19 min (with a search for the band edges over many further k-points) on 16 vCPUs (Intel Xeon).", "Together these used 7.9 vCPU-hours."]}}